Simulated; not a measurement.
{"material": "R-3c Al₂O₃(0001) on Imm2 SrSi₆N₈(010)", "family": "junctions of semiconductors and insulators", "design": {"substrate": "SrSi6N8", "film": "Al2O3", "fit": 1}, "method": "One abrupt interface between two stoichiometric slabs in vacuum, at 0 K, with the film strained to the substrate. Indices are on the axes of each space group's standard setting. Each crystal was relaxed beforehand in r²SCAN+rVV10 in VASP. The learned potential PET-MAD ranked its faces and endings, and with D3 chose the arrangement, and but for magnetic metals and some other magnets set the film's thinning and inner displacements and each slab's far face, which DFT holds as they are. r²SCAN+rVV10 in our DFT code (PAW, 480 eV, dipole correction) relaxed up to 6 Å on each side of the interface, and the same atoms of each slab alone, for up to three pairs of endings. The values are those of the pair with the highest work of separation less the cost of its two cuts, which is the potential's less what the bare slabs gain in DFT. Band edges are those of the unstrained bulk crystals in HSE06, plus any spin–orbit shift from r²SCAN in VASP, lined up by the atoms' potentials in each slab's middle, and followed to the interface along any field there.", "check_against_measurements": {"summary": "The valence offsets were compared with published measurements on 103 pairs, whatever face was measured, and the conduction offsets on 40, many of them derived from measured gaps. They were 0.91 and 0.93 eV off (root mean square). Half of the valence offsets were within 0.38 eV, but 19 missed by over 1 eV, and the worst by 3.9 eV. Sorted afterwards, those with a face that is said to be made neutral by a partly filled plane, or with a warning of a field, did no better than predicting no change, and those with a gap of over 6 eV were about 1.2 eV off. The work and the dipole are unchecked. About a fifth of the library was added after this comparison: most of its magnets, ordered alloys and semimetals, every crystal of over 24 atoms, and those with Pr, Nd or a noble gas.", "properties": {"valence offset": {"bar": "missed, with a mean error in a change of 0.92 eV, against a bar of 0.35 and 1.76 for predicting no change", "least_change_taken_as_resolved": "0.95 eV"}, "conduction offset": {"bar": "missed, with a mean error in a change of 0.70 eV, against a bar of 0.35 and 1.42 for predicting no change", "least_change_taken_as_resolved": "0.95 eV"}}}, "known_limit": "Our DFT code often warns that a k-mesh, which is shifted off Γ, lacks the crystal's symmetry. For 107 bulk crystals with that warning, the HSE06 gaps were within 0.1 eV of VASP's. Its effect on the slabs is untested.", "warnings": ["Nothing tests how far the two crystals would react in time, or whether this interface could be grown. Other faces, endings or oxygen contents can give very different values."], "caution": "Some of these results are doubtful; see the notes after them.", "substrate": {"formula": "SrSi6N8", "space_group": "Imm2", "lattice_lengths_A": [7.863, 9.268, 4.807], "face": "(010)", "cells_in_the_ending": 1, "outer_planes_before_relaxing": "N₃, Si₂ at 0.3 Å, Si at 0.7 Å, SrN₂ at 1.8 Å", "on_the_relaxed_bare_face": "each element's outermost atom lies at a depth of 0.0 Å for N, 0.5 Å for Si and 1.6 Å for Sr", "hse06_gap_eV": 4.44, "r2scan_rvv10_gap_without_spin_orbit_coupling_eV": 3.67, "spin_orbit_coupling_included": true, "bare_ionisation_energy_eV": 6.79, "bare_electron_affinity_eV": 2.35}, "film": {"formula": "Al2O3", "space_group": "R-3c", "lattice_lengths_A": [4.749, 4.749, 12.952], "face": "(0001)", "cells_in_the_ending": 1, "outer_planes_before_relaxing": "Al, O₃ at 0.8 Å, Al at 1.7 Å, Al at 2.2 Å", "on_the_relaxed_bare_face": "each element's outermost atom lies at a depth of 0.0 Å for Al and 0.2 Å for O", "note": "The lattice lengths are the unstrained crystal's, and the bare levels the strained film's.", "hse06_gap_eV": 8.2, "r2scan_rvv10_gap_without_spin_orbit_coupling_eV": 7.18, "spin_orbit_coupling_included": false, "bare_ionisation_energy_eV": 7.23, "bare_electron_affinity_eV": -0.97}, "fit": "2 cells of Al₂O₃(0001) on 1 of SrSi₆N₈(010), with [1-210] along [001], in 37.8 Å² and 140 atoms; the film is strained by +1.2% and −4.4% in the plane and +1.0% along its normal", "values": {"valence_offset_eV": -1.29, "conduction_offset_eV": 2.47, "work_of_separation_J_per_m2": 2.32, "shortest_distance_across_A": 1.6, "interface_dipole_eV": -0.86, "alignment": "straddling (type I), with the lower conduction edge in SrSi₆N₈ and the higher valence edge in SrSi₆N₈"}, "standard_errors": {}, "definitions": {"valence_offset_eV": "The film's valence edge less the substrate's.", "conduction_offset_eV": "The film's conduction edge less the substrate's.", "work_of_separation_J_per_m2": "The energy to part the interface into two relaxed slabs, with the film still strained.", "shortest_distance_across_A": "The shortest distance between an atom of the substrate and one of the film.", "interface_dipole_eV": "How far joining raises the film's levels against the substrate's, from where a common vacuum level puts them."}, "search": ["the learned potential PET-MAD, with D3's dispersion, relaxed 32 placings, and has a work of separation of 2.32 J/m² for this one", "SrSi₆N₈ ends, before relaxing and in one cell of its face, in N₃, Si₂ at 0.3 Å, Si at 0.7 Å, SrN₂ at 1.8 Å", "Al₂O₃ ends, before relaxing and in one cell of its face, in Al, O₃ at 0.8 Å, Al at 1.7 Å, Al at 2.2 Å"], "other_endings": [], "bonding": "shortest distance across 1.60 Å (O–Si, the film's atom first); contacts within 1.17 times their covalent radii and 0.7 Å of both atoms' shortest: O–Si 2.6 per nm² at 1.60 Å, Al–N 5.3 per nm² at 1.93–1.95 Å", "structure": {"cell_A": [[4.807, 0.0, 0.0], [0.0, 7.863, 0.0], [0.0, 0.0, 50.4]], "symbols": "N N N Si Si Si Sr N N Si Si Si N N N N N N Si Si Si Sr N N Si Si Si N N N N N N Si Si Si Sr N N Si Si Si N N N N N N Si Si Si Sr N N Si Si Si N N N Al O O O Al Al O O O Al Al O O O Al Al O O O Al Al O O O Al Al O O O Al Al O O O Al Al O O O Al Al O O O Al Al O O O Al Al O O O Al Al O O O Al Al O O O Al Al O O O Al Al O O O Al Al O O O Al", "substrate_atoms": 60, "positions_from_the_learned_potential_A": [[2.94, 1.52, 7.42], [2.94, 6.35, 7.41], [0.57, 0.0, 7.5], [4.49, 1.42, 7.92], [4.49, 6.45, 7.91], [2.27, 0.0, 7.88], [2.42, 3.94, 9.05], [0.28, 5.53, 9.15], [0.28, 2.34, 9.15], [2.31, 0.0, 10.29], [4.75, 6.26, 10.66], [4.75, 1.61, 10.66], [0.64, 0.0, 10.83], [3.05, 6.43, 10.97], [3.05, 1.43, 10.97], [0.65, 5.36, 11.95], [0.65, 2.5, 11.95], [3.06, 3.93, 12.07], [2.36, 5.53, 12.29], [2.36, 2.34, 12.29], [4.72, 3.93, 12.6], [4.81, 0.0, 13.78], [2.67, 1.64, 13.78], [2.67, 6.23, 13.78], [4.72, 3.93, 14.95], [2.35, 2.33, 15.26], [2.35, 5.53, 15.26], [3.05, 3.93, 15.48], [0.65, 2.5, 15.6], [0.65, 5.36, 15.6], [3.05, 1.43, 16.58], [3.05, 6.43, 16.58], [0.65, 0.0, 16.71], [4.75, 1.6, 16.92], [4.75, 6.26, 16.92], [2.31, 0.0, 17.23], [2.4, 3.93, 18.41], [0.27, 5.57, 18.41], [0.27, 2.29, 18.41], [2.31, 0.0, 19.59], [4.75, 6.26, 19.89], [4.76, 1.6, 19.9], [0.65, 7.86, 20.11], [3.05, 6.42, 20.22], [3.06, 1.43, 20.25], [0.64, 5.36, 21.2], [0.65, 2.5, 21.22], [3.06, 3.94, 21.39], [2.33, 5.55, 21.55], [2.36, 2.34, 21.53], [4.74, 3.94, 21.9], [4.75, 7.76, 23.03], [2.69, 1.67, 23.06], [2.57, 6.31, 23.0], [4.74, 4.08, 24.33], [2.21, 2.71, 24.23], [2.24, 5.72, 24.54], [3.05, 4.09, 24.66], [0.74, 2.64, 25.02], [0.55, 5.6, 24.89], [3.6, 6.41, 42.99], [2.73, 7.82, 42.74], [2.66, 5.03, 42.77], [0.46, 6.36, 42.76], [1.16, 7.73, 41.85], [1.16, 5.08, 41.6], [1.89, 1.09, 40.6], [4.46, 7.72, 40.6], [1.88, 6.48, 40.57], [3.54, 6.42, 39.7], [1.15, 7.69, 39.26], [2.81, 5.18, 38.38], [0.2, 6.39, 38.4], [2.81, 7.61, 38.41], [1.15, 5.1, 37.54], [3.54, 6.38, 37.08], [1.88, 6.3, 36.23], [4.49, 5.08, 36.22], [4.28, 7.8, 36.2], [1.14, 7.73, 35.36], [3.55, 1.13, 34.9], [0.41, 6.49, 34.02], [2.61, 7.71, 34.04], [0.41, 1.06, 34.05], [3.55, 6.41, 33.18], [1.14, 7.69, 32.72], [4.28, 7.61, 31.87], [2.08, 6.4, 31.86], [4.28, 5.18, 31.85], [1.13, 5.1, 31.04], [3.57, 6.35, 30.49], [2.81, 7.73, 29.59], [2.62, 5.07, 29.6], [0.48, 6.31, 29.67], [1.13, 7.82, 28.78], [3.56, 1.01, 28.28], [1.96, 1.02, 27.49], [4.65, 7.61, 27.49], [2.87, 6.68, 25.66], [4.37, 6.27, 26.41], [1.2, 2.48, 42.99], [0.32, 3.89, 42.74], [0.26, 1.1, 42.77], [2.86, 2.43, 42.76], [3.57, 3.79, 41.85], [3.56, 1.15, 41.6], [4.29, 5.02, 40.6], [2.05, 3.78, 40.6], [4.29, 2.54, 40.57], [1.14, 2.49, 39.7], [3.56, 3.76, 39.26], [0.41, 1.24, 38.38], [2.61, 2.46, 38.4], [0.41, 3.68, 38.41], [3.55, 1.17, 37.54], [1.14, 2.44, 37.08], [4.28, 2.37, 36.23], [2.08, 1.15, 36.22], [1.88, 3.87, 36.2], [3.54, 3.79, 35.36], [1.15, 5.07, 34.9], [2.81, 2.55, 34.02], [0.2, 3.77, 34.04], [2.81, 4.99, 34.05], [1.15, 2.48, 33.18], [3.54, 3.75, 32.72], [1.88, 3.68, 31.87], [4.49, 2.46, 31.86], [1.88, 1.24, 31.85], [3.54, 1.19, 30.96], [1.15, 2.43, 30.55], [0.35, 3.83, 29.76], [0.19, 1.13, 29.71], [2.78, 2.35, 29.68], [3.51, 3.73, 28.58], [1.09, 4.88, 28.54], [4.44, 4.98, 27.56], [2.01, 3.81, 27.5], [4.28, 2.43, 27.54], [1.07, 2.44, 26.88]], "relaxed_positions_A": [[2.94, 1.52, 7.42], [2.94, 6.35, 7.41], [0.57, 0.0, 7.5], [4.49, 1.42, 7.92], [4.49, 6.45, 7.91], [2.27, 0.0, 7.88], [2.42, 3.94, 9.05], [0.28, 5.53, 9.15], [0.28, 2.34, 9.15], [2.31, 0.0, 10.29], [4.75, 6.26, 10.66], [4.75, 1.61, 10.66], [0.64, 0.0, 10.83], [3.05, 6.43, 10.97], [3.05, 1.43, 10.97], [0.65, 5.36, 11.95], [0.65, 2.5, 11.95], [3.06, 3.93, 12.07], [2.36, 5.53, 12.29], [2.36, 2.34, 12.29], [4.72, 3.93, 12.6], [4.81, 0.0, 13.78], [2.67, 1.64, 13.78], [2.67, 6.23, 13.78], [4.72, 3.93, 14.95], [2.35, 2.33, 15.26], [2.35, 5.53, 15.26], [3.05, 3.93, 15.48], [0.65, 2.5, 15.6], [0.65, 5.36, 15.6], [3.05, 1.43, 16.58], [3.05, 6.43, 16.58], [0.65, 0.0, 16.71], [4.75, 1.6, 16.92], [4.75, 6.26, 16.92], [2.31, 0.0, 17.23], [2.4, 3.93, 18.41], [0.27, 5.57, 18.41], [0.27, 2.29, 18.41], [2.31, 0.0, 19.59], [4.75, 6.26, 19.89], [4.76, 1.6, 19.9], [0.65, 7.86, 20.11], [3.04, 6.42, 20.22], [3.06, 1.43, 20.25], [0.64, 5.35, 21.2], [0.66, 2.5, 21.23], [3.06, 3.94, 21.39], [2.34, 5.55, 21.55], [2.36, 2.34, 21.55], [4.74, 3.94, 21.91], [4.74, 7.78, 23.12], [2.68, 1.67, 23.08], [2.59, 6.33, 23.0], [4.75, 4.09, 24.34], [2.22, 2.71, 24.26], [2.25, 5.73, 24.54], [3.05, 4.1, 24.64], [0.73, 2.64, 25.03], [0.56, 5.61, 24.9], [3.59, 6.41, 43.0], [2.71, 7.82, 42.76], [2.65, 5.04, 42.79], [0.45, 6.37, 42.78], [1.15, 7.73, 41.86], [1.15, 5.09, 41.62], [1.87, 1.09, 40.61], [4.45, 7.72, 40.62], [1.87, 6.48, 40.59], [3.53, 6.43, 39.72], [1.14, 7.69, 39.27], [2.8, 5.18, 38.4], [0.19, 6.4, 38.41], [2.8, 7.62, 38.42], [1.14, 5.11, 37.55], [3.53, 6.38, 37.09], [1.87, 6.31, 36.24], [4.47, 5.09, 36.23], [4.27, 7.8, 36.22], [1.12, 7.73, 35.37], [3.54, 1.14, 34.91], [0.4, 6.49, 34.04], [2.6, 7.71, 34.05], [0.4, 1.07, 34.06], [3.54, 6.42, 33.19], [1.12, 7.69, 32.73], [4.27, 7.62, 31.88], [2.07, 6.4, 31.87], [4.27, 5.18, 31.86], [1.12, 5.11, 31.06], [3.55, 6.35, 30.52], [2.8, 7.73, 29.6], [2.61, 5.08, 29.62], [0.46, 6.31, 29.69], [1.12, 7.83, 28.81], [3.55, 1.02, 28.31], [1.95, 1.02, 27.5], [4.64, 7.62, 27.51], [2.9, 6.71, 25.64], [4.37, 6.28, 26.43], [1.18, 2.48, 43.0], [0.31, 3.89, 42.76], [0.25, 1.1, 42.79], [2.85, 2.44, 42.78], [3.56, 3.8, 41.86], [3.55, 1.16, 41.62], [4.28, 5.02, 40.61], [2.04, 3.79, 40.62], [4.28, 2.55, 40.59], [1.13, 2.5, 39.72], [3.54, 3.76, 39.27], [0.4, 1.25, 38.4], [2.6, 2.47, 38.41], [0.4, 3.69, 38.42], [3.54, 1.18, 37.55], [1.12, 2.45, 37.09], [4.27, 2.38, 36.24], [2.07, 1.16, 36.23], [1.87, 3.87, 36.22], [3.53, 3.8, 35.37], [1.14, 5.07, 34.91], [2.8, 2.56, 34.04], [0.19, 3.78, 34.05], [2.8, 5.0, 34.06], [1.14, 2.49, 33.19], [3.53, 3.76, 32.73], [1.87, 3.69, 31.88], [4.47, 2.47, 31.87], [1.87, 1.25, 31.86], [3.52, 1.19, 30.99], [1.14, 2.44, 30.57], [0.33, 3.83, 29.76], [0.18, 1.14, 29.73], [2.77, 2.35, 29.7], [3.5, 3.73, 28.61], [1.08, 4.89, 28.56], [4.43, 4.98, 27.56], [1.99, 3.81, 27.51], [4.26, 2.44, 27.56], [1.06, 2.44, 26.92]], "largest_force_eV_per_A": 0.024}, "notes_on_the_results": {"warnings": ["The joined cell has rearranged, moving an atom of O in Al₂O₃ by 2.1 Å, and another search could end elsewhere.", "The crystals have begun to react or mix, and the values include that. These atoms have lost at least half of their shortest bonds to their own crystal, and are bonded to the other: 1 O of Al₂O₃ (from Al to Si)."]}, "run_times": ["structure search with the learned potential PET-MAD and D3 (140 atoms): 471 s on 16 vCPUs (AMD EPYC).", "r²SCAN+rVV10 potentials and edges of a bulk crystal in our DFT code, 2 runs (10 to 15 atoms): 8 to 15 s each on 16 vCPUs (AMD EPYC, Intel Xeon).", "HSE06 band edges of a bulk crystal in our DFT code, 2 runs (10 to 15 atoms): 12 to 20 s each on 16 vCPUs (AMD EPYC, Intel Xeon).", "r²SCAN+rVV10 relaxation of a slab in our DFT code, 3 runs (60 to 140 atoms): 44 to 182 s each on 16 vCPUs (AMD EPYC).", "r²SCAN+rVV10 single point of a slab in our DFT code, 3 runs (60 to 140 atoms): 33 to 110 s each on 16 vCPUs (AMD EPYC)."]}